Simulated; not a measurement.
{"material": "amorphous Si₄₀Al₃₀Sc₁₇La₁₃ oxide", "family": "silicate, aluminate and oxynitride glasses", "design": {"Al": 30, "Mg": 0, "Sr": 0, "La": 13, "Y": 0, "Sc": 17, "Ta": 0, "Ti": 0, "nitrogen": 0}, "nominal_atomic_percent": {"Si": 14.81, "Al": 11.11, "Sc": 6.3, "La": 4.82, "O": 62.96}, "method": "One small cell of this glass, which a learned potential quenched from the melt. r²SCAN in the DFT code relaxed the atoms without spin, in a cell whose volume the potential had set, and HSE06 was run on the result. A gap lies between a cell's highest filled and lowest empty levels at Γ, so tail and defect states count. The formation energy is from the elements' crystals and O₂ and N₂ molecules, with no correction. The quench is many orders of magnitude faster than any real melt's, and the glass has no hydrogen or pores, so a deposited film may be denser or lighter. This composition may crystallise or unmix when it is really melted.", "check_against_measurements": "None of these values has been checked against measurements.", "atoms_in_the_cell": {"Al": 9, "La": 4, "O": 51, "Sc": 5, "Si": 12}, "shows_crystalline_order": false, "formation_energy_ev_per_atom": -3.202, "r2scan_gap_ev": 4.099, "hse06_gap_ev": 5.487, "relaxation": {"converged": true, "steps": 10, "energy_change_ev": -0.147, "largest_force_left_ev_per_angstrom": 0.046}, "structure_from_the_learned_potential": {"cubic_cell_side_angstrom": 10.288, "positions_angstrom": {"Al": [[4.442, 6.537, 3.877], [6.184, 4.093, 2.734], [1.903, 3.545, 6.29], [9.932, 6.878, 1.114], [0.713, 9.498, 2.693], [4.027, 3.025, 7.953], [4.019, 0.513, 10.224], [5.177, 1.432, 2.267], [7.771, 6.124, 3.55]], "La": [[0.308, 1.911, 8.933], [6.676, 7.436, 6.428], [6.78, 8.556, 1.151], [0.86, 8.858, 6.077]], "O": [[7.9, 10.134, 2.793], [2.554, 7.719, 9.986], [2.373, 4.033, 1.44], [5.062, 4.421, 1.386], [6.056, 9.401, 6.76], [7.938, 4.268, 3.187], [3.248, 9.632, 5.841], [0.324, 4.305, 6.393], [0.524, 8.621, 1.134], [3.022, 5.708, 3.396], [2.122, 2.539, 7.754], [7.395, 7.873, 4.079], [0.491, 9.076, 8.858], [7.372, 1.649, 6.795], [9.298, 7.68, 7.279], [4.556, 8.31, 3.71], [3.266, 4.565, 6.896], [8.996, 2.093, 4.769], [8.437, 5.757, 5.312], [8.674, 3.502, 8.036], [6.783, 2.301, 1.803], [2.237, 0.107, 0.012], [8.185, 8.813, 9.612], [5.16, 10.248, 1.258], [4.559, 2.036, 6.252], [8.353, 9.903, 5.422], [5.216, 7.059, 0.115], [9.81, 6.706, 9.632], [5.977, 5.778, 3.426], [4.238, 6.693, 8.139], [4.351, 1.452, 8.777], [9.177, 2.397, 0.714], [9.978, 0.82, 6.981], [7.346, 4.339, 0.185], [0.714, 4.242, 3.509], [2.58, 2.762, 4.837], [9.935, 8.684, 3.86], [5.142, 2.848, 3.627], [3.897, 4.065, 9.488], [4.524, 6.457, 5.638], [4.219, 0.712, 3.836], [7.254, 5.983, 8.134], [0.275, 0.831, 2.543], [7.186, 1.885, 9.423], [8.431, 6.852, 2.0], [2.043, 7.009, 6.631], [5.87, 3.62, 7.927], [4.395, 9.258, 9.108], [3.973, 2.06, 1.079], [2.139, 9.252, 3.614], [0.962, 6.151, 1.819]], "Sc": [[4.585, 0.134, 7.248], [9.491, 4.116, 4.663], [5.872, 5.19, 9.454], [8.92, 1.711, 2.672], [9.092, 5.465, 7.449]], "Si": [[1.524, 8.966, 10.146], [9.387, 8.09, 8.858], [7.227, 2.73, 8.001], [8.369, 9.143, 3.987], [3.591, 9.474, 4.24], [8.689, 1.092, 6.026], [1.779, 5.039, 2.604], [7.631, 2.794, 0.425], [3.78, 3.674, 0.775], [4.091, 7.704, 9.433], [3.403, 6.189, 6.782], [4.07, 2.201, 4.732]]}}, "structure_relaxed_by_dft": {"cubic_cell_side_angstrom": 10.288, "positions_angstrom": {"Al": [[4.397, 6.529, 3.867], [6.179, 4.106, 2.742], [1.904, 3.555, 6.293], [9.905, 6.875, 1.137], [0.732, 9.452, 2.708], [4.055, 3.024, 7.96], [4.006, 0.528, 10.23], [5.14, 1.471, 2.269], [7.735, 6.152, 3.565]], "La": [[0.307, 1.919, 8.92], [6.657, 7.478, 6.455], [6.764, 8.582, 1.113], [0.884, 8.82, 6.065]], "O": [[7.974, 10.125, 2.764], [2.549, 7.707, 9.996], [2.333, 4.112, 1.345], [5.036, 4.442, 1.421], [6.159, 9.455, 6.95], [7.923, 4.319, 3.185], [3.338, 9.553, 5.873], [0.322, 4.296, 6.337], [0.521, 8.609, 1.139], [2.988, 5.641, 3.433], [2.129, 2.563, 7.769], [7.39, 7.895, 4.118], [0.491, 9.07, 8.864], [7.404, 1.693, 6.757], [9.299, 7.663, 7.295], [4.522, 8.3, 3.634], [3.279, 4.577, 6.873], [9.008, 2.082, 4.711], [8.442, 5.747, 5.333], [8.688, 3.513, 8.048], [6.749, 2.305, 1.802], [2.221, 0.103, 0.011], [8.2, 8.812, 9.622], [5.151, 10.288, 1.264], [4.564, 2.0, 6.275], [8.391, 9.913, 5.413], [5.218, 7.046, 0.09], [9.812, 6.702, 9.662], [5.95, 5.795, 3.436], [4.227, 6.736, 8.114], [4.35, 1.461, 8.794], [9.145, 2.38, 0.713], [10.003, 0.873, 6.941], [7.323, 4.305, 0.162], [0.69, 4.127, 3.433], [2.585, 2.754, 4.859], [9.934, 8.643, 3.859], [5.122, 2.851, 3.647], [3.939, 4.07, 9.48], [4.496, 6.526, 5.632], [4.206, 0.699, 3.848], [7.262, 5.984, 8.128], [0.374, 0.802, 2.496], [7.196, 1.861, 9.4], [8.386, 6.892, 1.993], [2.002, 6.964, 6.615], [5.896, 3.623, 7.922], [4.379, 9.262, 9.138], [3.925, 2.091, 1.083], [2.108, 9.241, 3.716], [0.91, 6.19, 1.939]], "Sc": [[4.622, 0.118, 7.286], [9.488, 4.104, 4.625], [5.906, 5.193, 9.433], [9.042, 1.67, 2.633], [9.061, 5.46, 7.364]], "Si": [[1.517, 8.953, 10.154], [9.39, 8.067, 8.871], [7.248, 2.731, 7.996], [8.386, 9.144, 3.982], [3.602, 9.455, 4.262], [8.708, 1.118, 5.99], [1.752, 5.012, 2.595], [7.594, 2.761, 0.422], [3.772, 3.706, 0.764], [4.082, 7.703, 9.435], [3.399, 6.201, 6.772], [4.07, 2.184, 4.755]]}}, "run_times": ["a learned potential's quench at 7 K/ps in LAMMPS, 4 melts to a run, 4 runs (397 to 402 atoms): 3,461 to 4,778 s each on 4 vCPUs (AMD EPYC).", "a learned potential's quench of 6 small cells in LAMMPS (81 atoms): 192 s on 4 vCPUs (AMD EPYC).", "r²SCAN relaxation, 6 runs (81 atoms): 34 to 121 s each on 16 vCPUs (AMD EPYC, Intel Xeon).", "r²SCAN single point, 6 runs (81 atoms): 9 to 16 s each on 16 vCPUs (Intel Xeon).", "HSE06 single point, 6 runs (81 atoms): 22 to 28 s each on 16 vCPUs (Intel Xeon)."]}